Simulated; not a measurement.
{"material": "P2₁/m Nb₂Se₃(10-1) on P-43m Cu₃NbSe₄(110)", "family": "metals on semiconductors and insulators", "design": {"substrate": "Cu3NbSe4", "film": "Nb2Se3", "fit": 1}, "method": "One abrupt interface between two stoichiometric slabs in vacuum, at 0 K, with the film strained to the substrate. Indices are on the axes of each space group's standard setting. Each crystal was relaxed beforehand in r²SCAN+rVV10 in VASP. The learned potential PET-MAD ranked its faces and endings, and with D3 chose the arrangement, and but for magnetic metals and some other magnets set the film's thinning and inner displacements and each slab's far face, which DFT holds as they are. r²SCAN+rVV10 in our DFT code (PAW, 480 eV, dipole correction) relaxed up to 6 Å on each side of the interface, and the same atoms of each slab alone, for up to three pairs of endings. The values are those of the pair with the highest work of separation less the cost of its two cuts, which is the potential's less what the bare slabs gain in DFT. Band edges are those of the unstrained bulk crystals in HSE06, plus any spin–orbit shift from r²SCAN in VASP, lined up by the atoms' potentials in each slab's middle, and followed to the interface along any field there.", "check_against_measurements": {"summary": "The barriers were compared with published measurements on 249 pairs, whatever face was measured and with a pair's two barriers related by its measured gap, and were 0.45 eV off for electrons and 0.53 for holes (root mean square), with the largest misses on wide gaps. Their differences between two substrates under one metal beat predicting none, though for electrons only narrowly without the gaps of over 5 eV, but those between two metals on one substrate didn't: they were 0.44 eV off against 0.38, though 70% of those measured at 0.2 eV or more had the right sign. The works were compared with those of 62 pairs, mostly from liquid drops on ceramics or glass and then raised by 28% (the median by which the solid metals' calculated surface energies exceed their liquids' measured surface tensions), and were 0.76 J/m² too high on average, most of all on nitrides, SiC and diamond, and their differences were worse than predicting none (1.04 against 0.54 J/m²). The dipole is unchecked. Where two metals' barriers were calculated to differ by 0.65 eV or more, the measured difference was typically a third of that, so a ranking of metals is the calculation's, and may not hold in real contacts. The 25 electron barriers that were calculated at 0.6 eV or less, with 1.5 eV or more for holes, were 0.5 eV too low on average. About a fifth of the library was added after this comparison: most of its magnets, ordered alloys and semimetals, every crystal of over 24 atoms, and those with Pr, Nd or a noble gas. Eleven electron barriers with those metals, seven of them Cr's, were then 0.77 eV off, or 0.43 without Cr on BN, which was 2.2 eV too low. Three more were stopped unfinished.", "properties": {"electron barrier": {"bar": "missed, with an error in a change of substrate of 0.63 eV, against a bar of 0.40 and 1.31 for predicting no change", "least_change_taken_as_resolved": "0.65 eV"}, "hole barrier": {"bar": "missed, with an error in a change of substrate of 0.80 eV, against a bar of 0.40 and 1.71 for predicting no change", "least_change_taken_as_resolved": "0.8 eV"}}, "failed": {"a barrier's change between two metals on one substrate": "an error of 0.44 eV, against a bar of 0.40 and 0.38 for predicting no change", "work of separation": "an error in a change of 1.04 J/m², against a bar of 0.45 and 0.54 for predicting no change"}}, "known_limit": "Against measurements of liquid metals on crystals with a gap, this method's works of separation did worse than predicting no change. They are those of ideal, clean faces, and can be many times the measured ones, above all on diamond, SiC and nitrides.", "warnings": ["Nothing tests how far the two crystals would react in time, or whether this interface could be grown. Other faces, endings or oxygen contents can give very different values."], "caution": "Some of these results are doubtful; see the notes after them.", "substrate": {"formula": "Cu3NbSe4", "space_group": "P-43m", "lattice_lengths_A": [5.622, 5.622, 5.622], "face": "(110)", "cells_in_the_ending": 1, "outer_planes_before_relaxing": "CuSe, CuNbSe₂ at 2.0 Å (the cut goes through a plane of Cu₂Se₂, and leaves it partly filled, with CuSe)", "on_the_relaxed_bare_face": "each element's outermost atom lies at a depth of 0.0 Å for Se, 0.4 Å for Cu and 2.0 Å for Nb", "hse06_gap_eV": 2.15, "r2scan_rvv10_gap_without_spin_orbit_coupling_eV": 1.51, "spin_orbit_coupling_included": true, "bare_ionisation_energy_eV": 5.36, "bare_electron_affinity_eV": 3.22}, "film": {"formula": "Nb2Se3", "space_group": "P2_1/m", "lattice_lengths_A": [6.554, 3.453, 9.237], "face": "(10-1)", "cells_in_the_ending": 1, "outer_planes_before_relaxing": "Se₂, NbSe at 0.6 Å, Nb₂ at 1.8 Å, NbSe at 3.1 Å", "on_the_relaxed_bare_face": "each element's outermost atom lies at a depth of 0.0 Å for Se and 0.9 Å for Nb", "note": "The lattice lengths are the unstrained crystal's, and the bare levels the strained film's.", "bare_work_function_eV": 4.88}, "fit": "4 cells of Nb₂Se₃(10-1) on 3 of Cu₃NbSe₄(110), with [101] along [1-11], in 134.1 Å² and 224 atoms; the film is strained by −0.3% and −2.3% in the plane and +1.1% along its normal", "values": {"electron_barrier_eV": 1.62, "hole_barrier_eV": 0.53, "work_of_separation_J_per_m2": 0.46, "shortest_distance_across_A": 2.35, "interface_dipole_eV": 0.04}, "standard_errors": {}, "definitions": {"electron_barrier_eV": "The substrate's conduction edge less the Fermi level.", "hole_barrier_eV": "The Fermi level less the substrate's valence edge.", "work_of_separation_J_per_m2": "The energy to part the interface into two relaxed slabs, with the film still strained.", "shortest_distance_across_A": "The shortest distance between an atom of the substrate and one of the film.", "interface_dipole_eV": "How far joining raises the film's levels against the substrate's, from where a common vacuum level puts them."}, "search": ["the learned potential PET-MAD, with D3's dispersion, relaxed 32 placings, and has a work of separation of 0.52 J/m² for this one", "Cu₃NbSe₄ ends, before relaxing and in one cell of its face, in CuSe, CuNbSe₂ at 2.0 Å (the cut goes through a plane of Cu₂Se₂, and leaves it partly filled, with CuSe)", "Nb₂Se₃ ends, before relaxing and in one cell of its face, in Se₂, NbSe at 0.6 Å, Nb₂ at 1.8 Å, NbSe at 3.1 Å"], "other_endings": [], "bonding": "shortest distance across 2.35 Å (Se–Cu, the film's atom first); contacts within 1.17 times their covalent radii and 0.7 Å of both atoms' shortest: Se–Cu 3.0 per nm² at 2.35–2.72 Å, Nb–Se 0.7 per nm² at 3.02 Å, Nb–Cu 1.5 per nm² at 3.11–3.18 Å", "structure": {"cell_A": [[5.622, 7.951, 0.0], [-11.245, 7.951, 0.0], [0.0, 0.0, 50.4]], "symbols": "Se Cu Cu Nb Se Se Se Cu Cu Se Cu Nb Se Se Se Cu Cu Se Cu Nb Se Se Se Cu Cu Se Cu Nb Se Se Se Cu Cu Se Cu Nb Se Se Se Cu Cu Se Cu Nb Se Se Cu Se Se Cu Cu Nb Se Se Se Cu Cu Se Cu Nb Se Se Se Cu Cu Se Cu Nb Se Se Se Cu Cu Se Cu Nb Se Se Se Cu Cu Se Cu Nb Se Se Se Cu Cu Se Cu Nb Se Se Cu Se Se Cu Cu Nb Se Se Se Cu Cu Se Cu Nb Se Se Se Cu Cu Se Cu Nb Se Se Se Cu Cu Se Cu Nb Se Se Se Cu Cu Se Cu Nb Se Se Se Cu Cu Se Cu Nb Se Se Cu Se Se Se Se Nb Nb Nb Nb Se Se Se Se Se Se Nb Nb Nb Nb Se Se Se Se Se Se Nb Nb Nb Nb Se Se Se Se Se Se Nb Nb Nb Nb Se Se Se Se Se Se Nb Nb Nb Nb Se Se Se Se Se Se Nb Nb Nb Nb Se Se Se Se Se Se Nb Nb Nb Nb Se Se Se Se Se Se Nb Nb Nb Nb Se Se Se", "substrate_atoms": 144, "positions_from_the_learned_potential_A": [[-6.95, 8.19, 7.42], [-2.57, 10.07, 7.92], [0.01, 0.03, 9.44], [-8.43, 7.94, 9.39], [-4.24, 10.01, 9.53], [-4.23, 13.95, 9.39], [-1.4, 11.93, 11.41], [-2.86, 13.9, 11.39], [-2.77, 9.91, 11.45], [-7.04, 7.91, 11.41], [-5.62, 11.93, 13.4], [-2.81, 11.93, 13.4], [-4.23, 13.93, 13.4], [-4.23, 9.93, 13.4], [-1.4, 7.95, 15.38], [-2.81, 9.94, 15.39], [-2.81, 13.91, 15.39], [-1.4, 11.93, 15.4], [-5.62, 7.95, 17.38], [-2.81, 7.95, 17.38], [-4.23, 9.95, 17.38], [-4.23, 13.9, 17.38], [-1.4, 11.93, 19.35], [-2.81, 13.91, 19.37], [-2.81, 9.94, 19.37], [-1.4, 7.95, 19.38], [-5.62, 11.93, 21.35], [-2.81, 11.93, 21.35], [-4.23, 13.93, 21.35], [-4.23, 9.93, 21.35], [-1.4, 7.95, 23.33], [-2.81, 9.94, 23.34], [-2.81, 13.91, 23.34], [-1.4, 11.93, 23.36], [-5.62, 7.95, 25.33], [-2.81, 7.95, 25.33], [-4.23, 9.95, 25.33], [-4.23, 13.9, 25.33], [-1.4, 12.05, 27.32], [-8.51, 6.03, 27.39], [-2.77, 10.02, 27.3], [-1.38, 7.99, 27.32], [-5.52, 11.88, 29.04], [-2.75, 11.98, 29.36], [-4.26, 13.94, 29.48], [-4.07, 9.97, 29.32], [-3.22, 13.51, 31.7], [-1.24, 12.23, 31.26], [4.3, 8.19, 7.42], [-8.19, 10.07, 7.92], [0.01, 7.99, 9.44], [2.81, 7.94, 9.39], [1.38, 2.06, 9.53], [1.4, 6.0, 9.39], [-7.02, 11.93, 11.41], [2.76, 5.95, 11.39], [-8.39, 9.91, 11.45], [4.21, 7.91, 11.41], [-0.0, 3.98, 13.4], [2.81, 3.98, 13.4], [1.4, 5.98, 13.4], [1.4, 1.98, 13.4], [-7.02, 7.95, 15.38], [-8.43, 9.94, 15.39], [2.81, 5.96, 15.39], [-7.02, 11.93, 15.4], [0.0, 0.0, 17.38], [-8.43, 7.95, 17.38], [1.4, 2.0, 17.38], [1.4, 5.95, 17.38], [-7.02, 11.93, 19.35], [2.81, 5.96, 19.37], [-8.43, 9.94, 19.37], [-7.02, 7.95, 19.38], [0.0, 3.98, 21.35], [-8.43, 11.93, 21.35], [1.4, 5.98, 21.35], [-9.85, 9.93, 21.35], [-7.02, 7.95, 23.33], [-8.43, 9.94, 23.34], [2.81, 5.96, 23.34], [-7.02, 11.93, 23.36], [0.0, 0.0, 25.33], [-8.43, 7.95, 25.33], [1.4, 2.0, 25.33], [1.4, 5.95, 25.33], [-7.01, 11.96, 27.15], [2.81, 5.99, 27.36], [-8.38, 9.95, 27.21], [-7.01, 7.96, 27.32], [0.1, 3.95, 29.07], [-8.36, 11.79, 29.2], [1.55, 5.91, 29.49], [-9.82, 9.89, 29.11], [2.89, 5.33, 31.45], [-6.82, 11.5, 31.0], [-1.33, 8.19, 7.42], [-2.57, 2.12, 7.92], [-5.62, 7.99, 9.44], [-2.81, 7.94, 9.39], [1.38, 10.01, 9.53], [-4.23, 6.0, 9.39], [-1.4, 3.98, 11.41], [-2.86, 5.95, 11.39], [-2.77, 1.96, 11.45], [-1.41, 7.91, 11.41], [0.0, 11.93, 13.4], [-2.81, 3.98, 13.4], [-4.23, 5.98, 13.4], [1.4, 9.93, 13.4], [4.23, 7.95, 15.38], [2.81, 9.94, 15.39], [-2.81, 5.96, 15.39], [-1.4, 3.98, 15.4], [-0.0, 7.95, 17.38], [2.81, 7.95, 17.38], [1.4, 9.95, 17.38], [-4.23, 5.95, 17.38], [-1.4, 3.98, 19.35], [-2.81, 5.96, 19.37], [2.81, 9.94, 19.37], [4.23, 7.95, 19.38], [-0.0, 11.93, 21.35], [-2.81, 3.98, 21.35], [-4.23, 5.98, 21.35], [1.4, 9.93, 21.35], [4.23, 7.95, 23.33], [2.81, 9.94, 23.34], [-2.81, 5.96, 23.34], [-1.4, 3.98, 23.36], [-0.0, 7.95, 25.33], [2.81, 7.95, 25.33], [1.4, 9.95, 25.33], [-4.23, 5.95, 25.33], [-1.42, 3.99, 27.18], [-2.79, 6.0, 27.34], [2.79, 9.95, 27.28], [4.22, 7.97, 27.33], [-5.52, 4.17, 29.22], [-2.75, 3.9, 29.24], [-3.97, 6.05, 29.5], [1.32, 10.01, 29.19], [-2.43, 5.61, 31.27], [-1.2, 3.59, 31.04], [-4.12, 9.16, 42.87], [-3.68, 12.76, 42.98], [-6.22, 6.19, 42.51], [-6.58, 8.67, 42.02], [-4.75, 11.26, 41.24], [-1.97, 12.2, 41.12], [-5.78, 6.81, 39.97], [-6.1, 9.33, 39.66], [-3.05, 10.68, 39.44], [-8.32, 6.2, 39.27], [-5.69, 6.93, 37.05], [-5.3, 10.43, 36.86], [-2.28, 11.78, 36.55], [-8.19, 6.34, 36.24], [-6.23, 8.77, 35.2], [-3.62, 9.88, 35.0], [-1.76, 12.43, 34.14], [-7.77, 7.0, 33.7], [-4.66, 8.39, 33.21], [-4.31, 11.95, 33.33], [-6.93, 11.15, 42.87], [4.75, 6.8, 42.98], [-9.04, 8.18, 42.51], [1.85, 2.7, 42.02], [3.68, 5.29, 41.24], [-4.78, 14.19, 41.12], [-8.59, 8.8, 39.97], [2.33, 3.37, 39.66], [-5.86, 12.66, 39.44], [0.12, 0.24, 39.27], [-8.49, 8.92, 37.0], [3.13, 4.48, 36.8], [-5.04, 13.77, 36.61], [0.23, 0.38, 36.32], [1.82, 3.04, 35.23], [-6.32, 11.88, 35.08], [-4.61, 14.46, 34.22], [0.62, 1.04, 33.77], [-7.54, 10.3, 33.62], [4.15, 6.04, 33.42], [1.5, 5.19, 42.87], [1.94, 8.78, 42.98], [-0.6, 2.21, 42.51], [-0.96, 4.69, 42.02], [0.87, 7.28, 41.24], [3.65, 8.23, 41.12], [-0.16, 2.83, 39.97], [-0.48, 5.36, 39.66], [2.57, 6.7, 39.44], [-2.69, 2.23, 39.27], [-0.08, 2.97, 37.09], [0.27, 6.48, 36.91], [3.36, 7.79, 36.66], [-2.62, 2.36, 36.41], [-0.66, 4.87, 35.19], [1.94, 5.98, 35.09], [3.8, 8.5, 34.3], [-2.14, 3.02, 33.93], [1.04, 4.45, 33.25], [1.38, 7.99, 33.38], [-1.31, 7.17, 42.87], [-0.87, 10.77, 42.98], [-3.41, 4.2, 42.51], [-3.77, 6.68, 42.02], [-1.94, 9.27, 41.24], [0.84, 10.21, 41.12], [-2.97, 4.82, 39.97], [-3.29, 7.35, 39.66], [-0.24, 8.69, 39.44], [-5.5, 4.22, 39.27], [-2.87, 4.97, 37.02], [-2.5, 8.47, 36.81], [0.52, 9.78, 36.66], [-5.42, 4.35, 36.33], [-3.71, 7.01, 35.18], [-0.74, 7.88, 35.06], [1.03, 10.46, 34.3], [-4.9, 5.0, 33.86], [-1.89, 6.37, 33.42], [-1.42, 9.87, 33.45]], "relaxed_positions_A": [[-6.95, 8.19, 7.42], [-2.57, 10.07, 7.92], [0.01, 0.03, 9.44], [-8.43, 7.94, 9.39], [-4.24, 10.01, 9.53], [-4.23, 13.95, 9.39], [-1.4, 11.93, 11.41], [-2.86, 13.9, 11.39], [-2.77, 9.91, 11.45], [-7.04, 7.91, 11.41], [-5.62, 11.93, 13.4], [-2.81, 11.93, 13.4], [-4.23, 13.93, 13.4], [-4.23, 9.93, 13.4], [-1.4, 7.95, 15.38], [-2.81, 9.94, 15.39], [-2.81, 13.91, 15.39], [-1.4, 11.93, 15.4], [-5.62, 7.95, 17.38], [-2.81, 7.95, 17.38], [-4.23, 9.95, 17.38], [-4.23, 13.9, 17.38], [-1.4, 11.93, 19.35], [-2.81, 13.91, 19.37], [-2.81, 9.94, 19.37], [-1.4, 7.95, 19.38], [-5.62, 11.93, 21.35], [-2.81, 11.93, 21.35], [-4.23, 13.93, 21.35], [-4.23, 9.93, 21.35], [-1.4, 7.95, 23.33], [-2.81, 9.94, 23.34], [-2.81, 13.91, 23.34], [-1.4, 11.93, 23.36], [-5.62, 7.95, 25.33], [-2.81, 7.95, 25.33], [-4.23, 9.95, 25.33], [-4.23, 13.9, 25.33], [-1.4, 12.06, 27.31], [-8.5, 6.03, 27.4], [-2.75, 10.01, 27.29], [-1.38, 7.99, 27.32], [-5.52, 11.87, 29.05], [-2.76, 11.97, 29.35], [-4.25, 13.94, 29.49], [-4.07, 9.96, 29.29], [-3.07, 13.65, 31.62], [-1.25, 12.15, 31.24], [4.3, 8.19, 7.42], [-8.19, 10.07, 7.92], [0.01, 7.99, 9.44], [2.81, 7.94, 9.39], [1.38, 2.06, 9.53], [1.4, 6.0, 9.39], [-7.02, 11.93, 11.41], [2.76, 5.95, 11.39], [-8.39, 9.91, 11.45], [4.21, 7.91, 11.41], [0.0, 3.98, 13.4], [2.81, 3.98, 13.4], [1.4, 5.98, 13.4], [1.4, 1.98, 13.4], [-7.02, 7.95, 15.38], [-8.43, 9.94, 15.39], [2.81, 5.96, 15.39], [-7.02, 11.93, 15.4], [0.0, 0.0, 17.38], [-8.43, 7.95, 17.38], [1.4, 2.0, 17.38], [1.4, 5.95, 17.38], [-7.02, 11.93, 19.35], [2.81, 5.96, 19.37], [-8.43, 9.94, 19.37], [-7.02, 7.95, 19.38], [0.0, 3.98, 21.35], [-8.43, 11.93, 21.35], [1.4, 5.98, 21.35], [-9.85, 9.93, 21.35], [-7.02, 7.95, 23.33], [-8.43, 9.94, 23.34], [2.81, 5.96, 23.34], [-7.02, 11.93, 23.36], [0.0, 0.0, 25.33], [-8.43, 7.95, 25.33], [1.4, 2.0, 25.33], [1.4, 5.95, 25.33], [-7.01, 11.95, 27.16], [2.82, 5.98, 27.37], [-8.39, 9.94, 27.22], [-7.01, 7.96, 27.33], [0.09, 3.97, 29.09], [-8.37, 11.78, 29.21], [1.59, 5.93, 29.52], [-9.85, 9.89, 29.12], [3.0, 5.38, 31.41], [-6.83, 11.45, 31.02], [-1.33, 8.19, 7.42], [-2.57, 2.12, 7.92], [-5.62, 7.99, 9.44], [-2.81, 7.94, 9.39], [1.38, 10.01, 9.53], [-4.23, 6.0, 9.39], [-1.4, 3.98, 11.41], [-2.86, 5.95, 11.39], [-2.77, 1.96, 11.45], [-1.41, 7.91, 11.41], [0.0, 11.93, 13.4], [-2.81, 3.98, 13.4], [-4.23, 5.98, 13.4], [1.4, 9.93, 13.4], [4.23, 7.95, 15.38], [2.81, 9.94, 15.39], [-2.81, 5.96, 15.39], [-1.4, 3.98, 15.4], [0.0, 7.95, 17.38], [2.81, 7.95, 17.38], [1.4, 9.95, 17.38], [-4.23, 5.95, 17.38], [-1.4, 3.98, 19.35], [-2.81, 5.96, 19.37], [2.81, 9.94, 19.37], [4.23, 7.95, 19.38], [0.0, 11.93, 21.35], [-2.81, 3.98, 21.35], [-4.23, 5.98, 21.35], [1.4, 9.93, 21.35], [4.23, 7.95, 23.33], [2.81, 9.94, 23.34], [-2.81, 5.96, 23.34], [-1.4, 3.98, 23.36], [0.0, 7.95, 25.33], [2.81, 7.95, 25.33], [1.4, 9.95, 25.33], [-4.23, 5.95, 25.33], [-1.4, 4.0, 27.18], [-2.77, 6.0, 27.34], [2.79, 9.95, 27.28], [4.22, 7.97, 27.33], [-5.52, 4.18, 29.21], [-2.75, 3.92, 29.24], [-3.97, 6.07, 29.48], [1.33, 10.02, 29.21], [-2.43, 5.68, 31.27], [-1.22, 3.66, 31.06], [-4.18, 9.19, 42.97], [-3.75, 12.78, 43.07], [-6.29, 6.21, 42.6], [-6.64, 8.69, 42.12], [-4.82, 11.28, 41.34], [-2.03, 12.23, 41.22], [-5.84, 6.83, 40.07], [-6.17, 9.36, 39.76], [-3.12, 10.7, 39.53], [-8.38, 6.23, 39.37], [-5.77, 6.94, 37.07], [-5.38, 10.39, 36.89], [-2.34, 11.8, 36.63], [-8.26, 6.36, 36.24], [-6.32, 8.74, 35.21], [-3.65, 9.92, 35.05], [-1.82, 12.43, 34.19], [-7.84, 6.99, 33.67], [-4.67, 8.4, 33.29], [-4.35, 11.98, 33.36], [-6.99, 11.17, 42.97], [4.69, 6.82, 43.07], [-9.1, 8.2, 42.6], [1.79, 2.73, 42.12], [3.62, 5.32, 41.34], [-4.84, 14.21, 41.22], [-8.65, 8.82, 40.07], [2.27, 3.39, 39.76], [-5.93, 12.69, 39.53], [0.05, 0.27, 39.37], [-8.58, 8.93, 36.98], [3.05, 4.46, 36.86], [-5.11, 13.81, 36.65], [0.13, 0.42, 36.35], [1.69, 3.04, 35.28], [-6.34, 11.92, 35.13], [-4.69, 14.47, 34.23], [0.54, 1.07, 33.81], [-7.59, 10.37, 33.67], [4.06, 6.04, 33.47], [1.44, 5.21, 42.97], [1.88, 8.81, 43.07], [-0.67, 2.24, 42.6], [-1.02, 4.72, 42.12], [0.81, 7.31, 41.34], [3.59, 8.25, 41.22], [-0.22, 2.86, 40.07], [-0.55, 5.38, 39.76], [2.51, 6.72, 39.53], [-2.76, 2.25, 39.37], [-0.16, 2.97, 37.14], [0.2, 6.5, 36.98], [3.28, 7.81, 36.74], [-2.69, 2.37, 36.45], [-0.78, 4.9, 35.28], [1.9, 6.02, 35.17], [3.7, 8.53, 34.34], [-2.22, 3.05, 33.97], [0.93, 4.54, 33.36], [1.29, 8.01, 33.45], [-1.37, 7.2, 42.97], [-0.93, 10.8, 43.07], [-3.48, 4.23, 42.6], [-3.83, 6.7, 42.12], [-2.0, 9.29, 41.34], [0.78, 10.24, 41.22], [-3.03, 4.85, 40.07], [-3.36, 7.37, 39.76], [-0.3, 8.71, 39.53], [-5.57, 4.24, 39.37], [-2.96, 4.97, 37.08], [-2.61, 8.48, 36.93], [0.45, 9.8, 36.73], [-5.48, 4.36, 36.36], [-3.73, 6.98, 35.25], [-0.86, 7.96, 35.16], [0.94, 10.48, 34.33], [-4.98, 5.02, 33.87], [-1.93, 6.41, 33.45], [-1.49, 9.88, 33.46]], "largest_force_eV_per_A": 0.067}, "notes_on_the_results": {"warnings": ["Cu₃NbSe₄'s bare levels, and so the dipole, are those of its partly filled plane, and may be far from a real surface's. So may the line-up, where the crystals hardly bond."]}, "run_times": ["structure search with the learned potential PET-MAD and D3 (224 atoms): 320 s on 16 vCPUs (AMD EPYC).", "r²SCAN+rVV10 potentials and edges of a bulk crystal in our DFT code (8 atoms): 6 s on 16 vCPUs (AMD EPYC).", "HSE06 band edges of a bulk crystal in our DFT code (8 atoms): 23 s on 16 vCPUs (AMD EPYC).", "r²SCAN+rVV10 relaxation of a slab in our DFT code, 4 runs (80 to 224 atoms): 120 to 4,306 s each on 16 vCPUs (AMD EPYC, Intel Xeon).", "r²SCAN+rVV10 single point of a slab in our DFT code (224 atoms): 437 s on 60 vCPUs (Intel Xeon).", "r²SCAN+rVV10 single point of a slab in our DFT code, 2 runs (80 to 144 atoms): 121 to 328 s each on 16 vCPUs (Intel Xeon)."]}